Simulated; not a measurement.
{"material": "P6₃/mmc WSe₂(0001) on I4/mmm Tb₂O₂Te(101)", "family": "junctions of semiconductors and insulators", "design": {"substrate": "Tb2O2Te", "film": "WSe2", "fit": 1}, "method": "One abrupt interface between two stoichiometric slabs in vacuum, at 0 K, with the film strained to the substrate. Indices are on the axes of each space group's standard setting. Each crystal was relaxed beforehand in r²SCAN+rVV10 in VASP. The learned potential PET-MAD ranked its faces and endings, and with D3 chose the arrangement, and but for magnetic metals and some other magnets set the film's thinning and inner displacements and each slab's far face, which DFT holds as they are. r²SCAN+rVV10 in our DFT code (PAW, 480 eV, dipole correction) relaxed up to 6 Å on each side of the interface, and the same atoms of each slab alone, for up to three pairs of endings. The values are those of the pair with the highest work of separation less the cost of its two cuts, which is the potential's less what the bare slabs gain in DFT. Band edges are those of the unstrained bulk crystals in HSE06, plus any spin–orbit shift from r²SCAN in VASP, lined up by the atoms' potentials in each slab's middle, and followed to the interface along any field there.", "check_against_measurements": {"summary": "The valence offsets were compared with published measurements on 103 pairs, whatever face was measured, and the conduction offsets on 40, many of them derived from measured gaps. They were 0.91 and 0.93 eV off (root mean square). Half of the valence offsets were within 0.38 eV, but 19 missed by over 1 eV, and the worst by 3.9 eV. Sorted afterwards, those with a face that is said to be made neutral by a partly filled plane, or with a warning of a field, did no better than predicting no change, and those with a gap of over 6 eV were about 1.2 eV off. The work and the dipole are unchecked. About a fifth of the library was added after this comparison: most of its magnets, ordered alloys and semimetals, every crystal of over 24 atoms, and those with Pr, Nd or a noble gas.", "properties": {"valence offset": {"bar": "missed, with a mean error in a change of 0.92 eV, against a bar of 0.35 and 1.76 for predicting no change", "least_change_taken_as_resolved": "0.95 eV"}, "conduction offset": {"bar": "missed, with a mean error in a change of 0.70 eV, against a bar of 0.35 and 1.42 for predicting no change", "least_change_taken_as_resolved": "0.95 eV"}}}, "known_limit": "Where our DFT code holds a lanthanide's 4f shell in the core, it uses pslibrary's PAW files with an added f projector. That projector was set by agreement with VASP, so a repeat in VASP isn't wholly independent.", "warnings": ["The 4f electrons of Tb are held in the core, as for a trivalent atom, by pslibrary's PAW files with an added f projector that was set by agreement with VASP.", "Nothing tests how far the two crystals would react in time, or whether this interface could be grown. Other faces, endings or oxygen contents can give very different values."], "caution": "Some of these results are doubtful; see the notes after them.", "substrate": {"formula": "Tb2O2Te", "space_group": "I4/mmm", "lattice_lengths_A": [3.917, 3.917, 12.436], "face": "(101)", "cells_in_the_ending": 1, "outer_planes_before_relaxing": "Tb, O at 0.3 Å, Te at 1.3 Å, O at 2.2 Å", "on_the_relaxed_bare_face": "each element's outermost atom lies at a depth of 0.0 Å for Tb, 0.0 Å for O and 1.0 Å for Te", "hse06_gap_eV": 1.76, "r2scan_rvv10_gap_without_spin_orbit_coupling_eV": 1.54, "spin_orbit_coupling_included": true, "bare_ionisation_energy_eV": 3.24, "bare_electron_affinity_eV": 1.48}, "film": {"formula": "WSe2", "space_group": "P6_3/mmc", "lattice_lengths_A": [3.299, 3.299, 13.083], "face": "(0001)", "cells_in_the_ending": 1, "outer_planes_before_relaxing": "Se, W at 1.7 Å", "on_the_relaxed_bare_face": "each element's outermost atom lies at a depth of 0.0 Å for Se and 1.7 Å for W", "note": "The lattice lengths are the unstrained crystal's, and the bare levels the strained film's.", "hse06_gap_eV": 1.42, "r2scan_rvv10_gap_without_spin_orbit_coupling_eV": 1.12, "spin_orbit_coupling_included": true, "bare_ionisation_energy_eV": 5.15, "bare_electron_affinity_eV": 3.74}, "fit": "8 cells of WSe₂(0001) on 3 of Tb₂O₂Te(101), with [14-50] along [1-3-1], in 76.6 Å² and 186 atoms; the film is strained by +2.8% and −1.2% in the plane and +0.0% along its normal", "values": {"valence_offset_eV": -0.99, "conduction_offset_eV": -1.33, "work_of_separation_J_per_m2": 0.47, "shortest_distance_across_A": 3.09, "interface_dipole_eV": 0.93, "alignment": "staggered (type II), with the lower conduction edge in WSe₂ and the higher valence edge in Tb₂O₂Te"}, "standard_errors": {}, "definitions": {"valence_offset_eV": "The film's valence edge less the substrate's.", "conduction_offset_eV": "The film's conduction edge less the substrate's.", "work_of_separation_J_per_m2": "The energy to part the interface into two relaxed slabs, with the film still strained.", "shortest_distance_across_A": "The shortest distance between an atom of the substrate and one of the film.", "interface_dipole_eV": "How far joining raises the film's levels against the substrate's, from where a common vacuum level puts them."}, "search": ["the learned potential PET-MAD, with D3's dispersion, relaxed 32 placings, and has a work of separation of 0.61 J/m² for this one", "Tb₂O₂Te ends, before relaxing and in one cell of its face, in Tb, O at 0.3 Å, Te at 1.3 Å, O at 2.2 Å", "WSe₂ ends, before relaxing and in one cell of its face, in Se, W at 1.7 Å", "the potential has no spin, and was given Y in place of Tb"], "other_endings": [], "bonding": "shortest distance across 3.09 Å (Se–Tb, the film's atom first); contacts within 1.17 times their covalent radii and 0.7 Å of both atoms' shortest: Se–Tb 5.2 per nm² at 3.09–3.48 Å", "structure": {"cell_A": [[-5.876, -6.519, 0.0], [5.876, -6.519, 0.0], [0.0, 0.0, 60.48]], "symbols": "Tb O Te O Tb Tb O Te O Tb Tb O Te O Tb Tb O Te O Tb Tb O Te O Tb Tb O Te O Tb Tb O Te O Tb Tb O Te O Tb Tb O Te O Tb Tb O Te O Tb Tb O Te O Tb Tb O Te O Tb Tb O Te O Tb Tb O Te O Tb Tb O Te O Tb Tb O Te O Tb Tb O Te O Tb Tb O Te O Tb Se W Se Se W Se Se W Se Se W Se Se W Se Se W Se Se W Se Se W Se Se W Se Se W Se Se W Se Se W Se Se W Se Se W Se Se W Se Se W Se Se W Se Se W Se Se W Se Se W Se Se W Se Se W Se Se W Se Se W Se Se W Se Se W Se Se W Se Se W Se Se W Se Se W Se Se W Se Se W Se", "substrate_atoms": 90, "positions_from_the_learned_potential_A": [[-1.96, -4.95, 6.88], [0.0, -3.99, 6.89], [3.91, -7.28, 7.85], [-1.96, -4.24, 8.85], [-0.0, -3.19, 9.04], [-1.96, -5.87, 10.39], [0.0, -4.78, 10.66], [3.92, -8.33, 11.58], [-1.96, -5.37, 12.52], [0.0, -4.32, 12.85], [-0.0, -0.48, 14.06], [0.0, -5.95, 14.39], [-1.96, -2.99, 15.32], [0.0, -0.02, 16.25], [0.0, -5.5, 16.58], [-0.0, -1.66, 17.79], [3.92, -7.13, 18.12], [-1.96, -4.17, 19.06], [0.0, -1.2, 19.99], [3.92, -6.67, 20.32], [-0.0, -2.83, 21.53], [3.92, -8.31, 21.86], [-1.96, -5.33, 22.75], [-0.0, -2.38, 23.7], [3.92, -7.83, 24.01], [0.0, -3.97, 25.34], [-1.96, -2.93, 25.53], [-1.98, -6.41, 26.56], [0.01, -3.23, 27.4], [-1.95, -2.26, 27.56], [1.96, -4.95, 6.88], [-1.96, -10.51, 6.89], [-3.92, -7.28, 7.85], [1.96, -4.24, 8.85], [-1.96, -9.71, 9.04], [1.96, -5.87, 10.39], [3.92, -4.78, 10.66], [-3.92, -8.33, 11.58], [1.96, -5.37, 12.52], [-1.96, -10.84, 12.85], [-1.96, -7.0, 14.06], [3.92, -5.95, 14.39], [1.96, -2.99, 15.32], [-1.96, -6.54, 16.25], [3.92, -5.5, 16.58], [-1.96, -8.18, 17.79], [-3.92, -7.13, 18.12], [1.96, -4.17, 19.06], [-1.96, -7.72, 19.99], [-3.92, -6.67, 20.32], [-1.96, -9.35, 21.53], [-3.92, -8.31, 21.86], [1.95, -5.33, 22.75], [-1.95, -8.9, 23.71], [-3.92, -7.83, 24.01], [-1.95, -10.49, 25.36], [1.97, -2.94, 25.51], [1.96, -6.42, 26.54], [-1.95, -9.72, 27.45], [1.96, -2.27, 27.54], [0.0, -11.46, 6.88], [1.96, -10.51, 6.89], [-0.0, -7.28, 7.85], [0.0, -10.75, 8.85], [1.96, -9.71, 9.04], [0.0, -12.39, 10.39], [-3.92, -4.78, 10.66], [0.0, -8.33, 11.58], [0.0, -11.88, 12.52], [1.96, -10.84, 12.85], [1.96, -7.0, 14.06], [-3.92, -5.95, 14.39], [0.0, -9.51, 15.32], [1.96, -6.54, 16.25], [-3.92, -5.5, 16.58], [1.96, -8.18, 17.79], [0.0, -7.13, 18.12], [0.0, -10.68, 19.06], [1.96, -7.72, 19.99], [0.0, -6.67, 20.32], [1.96, -9.35, 21.53], [0.0, -8.31, 21.86], [-0.01, -11.85, 22.75], [1.96, -8.9, 23.71], [0.0, -7.83, 24.01], [1.96, -10.48, 25.36], [0.0, -9.44, 25.53], [-0.0, -12.97, 26.48], [1.96, -9.71, 27.45], [0.0, -8.74, 27.55], [-4.26, -6.27, 53.6], [5.54, -6.27, 51.94], [-4.26, -6.27, 50.29], [5.57, -6.26, 46.97], [-4.24, -6.26, 45.31], [5.57, -6.26, 43.65], [-4.24, -6.26, 40.43], [5.57, -6.26, 38.77], [-4.24, -6.26, 37.11], [-0.24, -12.76, 33.81], [-4.18, -6.25, 32.15], [5.62, -6.26, 30.5], [-1.32, -11.16, 53.6], [2.6, -4.64, 51.94], [-1.33, -11.16, 50.29], [2.63, -4.63, 46.97], [-1.3, -11.15, 45.31], [2.63, -4.63, 43.65], [-1.3, -11.15, 40.43], [2.63, -4.63, 38.77], [-1.3, -11.15, 37.11], [2.69, -4.63, 33.8], [-1.25, -11.16, 32.15], [2.68, -4.62, 30.48], [-1.32, -4.64, 53.6], [-3.27, -4.64, 51.94], [-1.33, -4.64, 50.29], [-3.25, -4.63, 46.97], [-1.3, -4.63, 45.31], [-3.24, -4.63, 43.65], [-1.3, -4.63, 40.43], [-3.25, -4.63, 38.77], [-1.3, -4.63, 37.11], [-3.18, -4.63, 33.81], [-1.25, -4.64, 32.15], [-3.18, -4.63, 30.49], [1.62, -9.53, 53.6], [-0.33, -9.53, 51.94], [1.61, -9.53, 50.29], [-0.31, -9.52, 46.97], [1.64, -9.52, 45.31], [-0.31, -9.52, 43.65], [1.64, -9.52, 40.43], [-0.31, -9.52, 38.77], [1.64, -9.52, 37.11], [-0.25, -9.51, 33.78], [1.73, -9.52, 32.15], [-0.23, -9.52, 30.53], [-1.32, -7.9, 53.6], [-3.27, -7.9, 51.94], [-1.33, -7.9, 50.29], [-3.25, -7.89, 46.97], [-1.3, -7.89, 45.31], [-3.24, -7.89, 43.65], [-1.3, -7.89, 40.43], [-3.25, -7.89, 38.77], [-1.3, -7.89, 37.11], [-3.19, -7.88, 33.8], [-1.24, -7.87, 32.14], [-3.19, -7.88, 30.51], [4.55, -7.9, 53.6], [2.6, -7.9, 51.94], [4.55, -7.9, 50.29], [2.63, -7.89, 46.97], [4.58, -7.89, 45.31], [2.63, -7.89, 43.65], [4.58, -7.89, 40.43], [2.63, -7.89, 38.77], [4.57, -7.89, 37.11], [2.69, -7.88, 33.81], [4.64, -7.87, 32.17], [2.7, -7.88, 30.51], [1.62, -6.27, 53.6], [-0.33, -6.27, 51.94], [1.61, -6.27, 50.29], [-0.31, -6.26, 46.97], [1.64, -6.26, 45.31], [-0.31, -6.26, 43.65], [1.64, -6.26, 40.43], [-0.31, -6.26, 38.77], [1.64, -6.26, 37.11], [-0.24, -6.26, 33.8], [1.7, -6.24, 32.14], [-0.24, -6.25, 30.48], [1.62, -3.01, 53.6], [-0.33, -3.01, 51.94], [1.61, -3.01, 50.29], [-0.31, -3.0, 46.97], [1.64, -3.0, 45.31], [-0.31, -3.0, 43.65], [1.64, -3.0, 40.43], [-0.31, -3.0, 38.77], [1.64, -3.0, 37.11], [-0.25, -3.0, 33.81], [1.69, -3.0, 32.16], [-0.27, -2.99, 30.53]], "relaxed_positions_A": [[-1.96, -4.95, 6.88], [0.0, -3.99, 6.89], [3.91, -7.28, 7.85], [-1.96, -4.24, 8.85], [-0.0, -3.19, 9.04], [-1.96, -5.87, 10.39], [0.0, -4.78, 10.66], [3.92, -8.33, 11.58], [-1.96, -5.37, 12.52], [0.0, -4.32, 12.85], [0.0, -0.48, 14.06], [0.0, -5.95, 14.39], [-1.96, -2.99, 15.32], [0.0, -0.02, 16.25], [0.0, -5.5, 16.58], [0.0, -1.66, 17.79], [3.92, -7.13, 18.12], [-1.96, -4.17, 19.06], [0.0, -1.2, 19.99], [3.92, -6.67, 20.32], [0.0, -2.83, 21.53], [3.92, -8.31, 21.86], [-1.96, -5.33, 22.8], [-0.0, -2.37, 23.72], [3.92, -7.8, 24.02], [0.0, -3.97, 25.35], [-1.96, -2.91, 25.56], [-1.97, -6.4, 26.57], [0.01, -3.23, 27.45], [-1.95, -2.25, 27.58], [1.96, -4.95, 6.88], [-1.96, -10.51, 6.89], [-3.92, -7.28, 7.85], [1.96, -4.24, 8.85], [-1.96, -9.71, 9.04], [1.96, -5.87, 10.39], [3.92, -4.78, 10.66], [-3.92, -8.33, 11.58], [1.96, -5.37, 12.52], [-1.96, -10.84, 12.85], [-1.96, -7.0, 14.06], [3.92, -5.95, 14.39], [1.96, -2.99, 15.32], [-1.96, -6.54, 16.25], [3.92, -5.5, 16.58], [-1.96, -8.18, 17.79], [-3.92, -7.13, 18.12], [1.96, -4.17, 19.06], [-1.96, -7.72, 19.99], [-3.92, -6.67, 20.32], [-1.96, -9.35, 21.53], [-3.92, -8.31, 21.86], [1.96, -5.34, 22.79], [-1.95, -8.89, 23.73], [-3.91, -7.8, 24.02], [-1.95, -10.49, 25.37], [1.97, -2.92, 25.54], [1.97, -6.4, 26.57], [-1.95, -9.72, 27.49], [1.96, -2.26, 27.57], [0.0, -11.46, 6.88], [1.96, -10.51, 6.89], [-0.0, -7.28, 7.85], [0.0, -10.75, 8.85], [1.96, -9.71, 9.04], [0.0, -12.39, 10.39], [-3.92, -4.78, 10.66], [0.0, -8.33, 11.58], [0.0, -11.88, 12.52], [1.96, -10.84, 12.85], [1.96, -7.0, 14.06], [-3.92, -5.95, 14.39], [0.0, -9.51, 15.32], [1.96, -6.54, 16.25], [-3.92, -5.5, 16.58], [1.96, -8.18, 17.79], [0.0, -7.13, 18.12], [0.0, -10.68, 19.06], [1.96, -7.72, 19.99], [0.0, -6.67, 20.32], [1.96, -9.35, 21.53], [0.0, -8.31, 21.86], [-0.0, -11.85, 22.8], [1.96, -8.89, 23.73], [0.0, -7.8, 24.02], [1.96, -10.48, 25.38], [0.0, -9.43, 25.55], [0.01, -12.95, 26.55], [1.95, -9.72, 27.49], [0.0, -8.73, 27.57], [-4.22, -6.26, 53.55], [5.58, -6.26, 51.89], [-4.22, -6.26, 50.24], [5.61, -6.25, 46.92], [-4.2, -6.25, 45.26], [5.61, -6.25, 43.6], [-4.2, -6.25, 40.38], [5.61, -6.25, 38.72], [-4.2, -6.25, 37.06], [-0.25, -12.76, 33.84], [-4.19, -6.24, 32.17], [5.62, -6.25, 30.51], [-1.28, -11.15, 53.55], [2.64, -4.63, 51.89], [-1.29, -11.15, 50.24], [2.67, -4.62, 46.92], [-1.26, -11.14, 45.26], [2.67, -4.62, 43.6], [-1.26, -11.14, 40.38], [2.67, -4.62, 38.72], [-1.26, -11.14, 37.06], [2.68, -4.62, 33.83], [-1.27, -11.16, 32.16], [2.68, -4.62, 30.48], [-1.28, -4.63, 53.55], [-3.23, -4.63, 51.89], [-1.29, -4.63, 50.24], [-3.21, -4.62, 46.92], [-1.26, -4.62, 45.26], [-3.21, -4.62, 43.6], [-1.26, -4.62, 40.38], [-3.21, -4.62, 38.72], [-1.26, -4.62, 37.06], [-3.19, -4.63, 33.84], [-1.26, -4.64, 32.17], [-3.19, -4.63, 30.49], [1.65, -9.52, 53.55], [-0.29, -9.52, 51.89], [1.65, -9.52, 50.24], [-0.27, -9.51, 46.92], [1.68, -9.51, 45.26], [-0.27, -9.51, 43.6], [1.68, -9.51, 40.38], [-0.27, -9.51, 38.72], [1.68, -9.51, 37.06], [-0.25, -9.51, 33.81], [1.72, -9.52, 32.17], [-0.24, -9.52, 30.54], [-1.28, -7.89, 53.55], [-3.23, -7.89, 51.89], [-1.29, -7.89, 50.24], [-3.21, -7.88, 46.92], [-1.26, -7.88, 45.26], [-3.21, -7.88, 43.6], [-1.26, -7.88, 40.38], [-3.21, -7.88, 38.72], [-1.26, -7.88, 37.06], [-3.19, -7.88, 33.81], [-1.24, -7.87, 32.16], [-3.2, -7.87, 30.52], [4.59, -7.89, 53.55], [2.64, -7.89, 51.89], [4.59, -7.89, 50.24], [2.67, -7.88, 46.92], [4.62, -7.88, 45.26], [2.67, -7.88, 43.6], [4.61, -7.88, 40.38], [2.67, -7.88, 38.72], [4.61, -7.88, 37.06], [2.68, -7.87, 33.83], [4.63, -7.87, 32.19], [2.69, -7.88, 30.52], [1.65, -6.26, 53.55], [-0.29, -6.26, 51.89], [1.65, -6.26, 50.24], [-0.27, -6.25, 46.92], [1.68, -6.25, 45.26], [-0.27, -6.25, 43.6], [1.68, -6.25, 40.38], [-0.27, -6.25, 38.72], [1.68, -6.25, 37.06], [-0.25, -6.25, 33.82], [1.69, -6.24, 32.16], [-0.25, -6.25, 30.49], [1.65, -3.0, 53.55], [-0.29, -3.0, 51.89], [1.65, -3.0, 50.24], [-0.27, -2.99, 46.92], [1.68, -2.99, 45.26], [-0.27, -2.99, 43.6], [1.68, -2.99, 40.38], [-0.27, -2.99, 38.72], [1.68, -2.99, 37.06], [-0.26, -3.0, 33.83], [1.69, -3.0, 32.17], [-0.27, -2.99, 30.54]], "largest_force_eV_per_A": 0.012}, "notes_on_the_results": {"warnings": ["The slab of Tb₂O₂Te carries a field, by which its levels are put 0.17 eV higher at the interface than in its middle. The values are less sure for that.", "The joined cell has next to no gap in r²SCAN, so the offsets depend on how the states there are filled."]}, "run_times": ["structure search with the learned potential PET-MAD and D3 (186 atoms): 195 s on 16 vCPUs (AMD EPYC).", "r²SCAN+rVV10 potentials and edges of a bulk crystal in our DFT code, 2 runs (5 to 6 atoms): 6 to 7 s each on 16 vCPUs (AMD EPYC).", "HSE06 band edges of a bulk crystal in our DFT code (5 atoms): 41 s on 16 vCPUs (AMD EPYC).", "HSE06 band edges of a bulk crystal in our DFT code (6 atoms): 15 s on 16 vCPUs (AMD EPYC).", "r²SCAN+rVV10 relaxation of a slab in our DFT code, 3 runs (90 to 186 atoms): 62 to 1,138 s each on 16 vCPUs (AMD EPYC).", "r²SCAN+rVV10 single point of a slab in our DFT code (186 atoms): 627 s on 60 vCPUs (Intel Xeon).", "r²SCAN+rVV10 single point of a slab in our DFT code, 2 runs (90 to 96 atoms): 113 to 206 s each on 16 vCPUs (AMD EPYC, Intel Xeon)."]}